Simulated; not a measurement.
{"subject": "Diffusion of Ti along the Σ11 (113)[1-10] symmetric tilt boundary of Rh (fcc)", "series": ["Solutes and the host's own atoms diffusing along the Σ11 (113)[1-10] symmetric tilt boundary of Rh (fcc), in which the moving element changes", "Diffusion of Ti along grain boundaries of Rh (fcc), in which the boundary changes", "Diffusion of Ti along the Σ11 (113)[1-10] symmetric tilt boundary of metals, in which the host changes"], "method": "Plane-wave PAW r²SCAN, at a cutoff of 450 eV, with no spin–orbit coupling, zero-point energy, tunnelling or entropy. The periodic cell has 168 sites and one defect, 8.9 Å from its images. Its size is fixed, as are the atoms at its second boundary, 13.9 Å away. The perfect crystal's cell has 108 sites, and meshes that are about as dense. A learned potential proposed the defect's forms and the hops between them, some of several atoms at once, within about 4.5 Å of the boundary. An optimiser of ours then relaxed on r²SCAN's forces the forms that might be lowest, and the forms and saddles of the lowest routes, aiming at 0.03 eV/Å, on 5 k-points and with a Gaussian smearing of 0.25 eV. Those runs had no spin. It passed by those of the host's hops that the potential, corrected by the case's DFT results, put about 0.3 eV or more under their route's top. Hops in which atoms pass from site to site in a ring round the cell were left out. Each relaxed hop was traced from end to end, in steps that move no atom by more than about 1 Å, so a short one may have no points but its ends and its top. No frequencies were calculated. Each energy is a single point on 24 k-points, with a search for lower electronic states, extrapolated from a smearing of 0.15 eV. There the program solves a few k-points and interpolates to the rest, and the search's trials take a coarser mesh. The other methods are such single points on r²SCAN's deciding structures, on 24 k-points, scaled to their own volume of Rh: PBEsol (360 eV, lengths × 0.9943) and RPBE (360 eV, lengths × 1.0142). Lengths, charges and moments are r²SCAN's. A route is a chain of hops that carries Ti on without end, at least partly along the named direction, and its migration barrier is its highest point over that defect's lowest form. A guest and its vacancy or extra atom travel together, within about half the cell's width, so routes on which they part are left out. Each activation energy counts from the lowest state in its own cell, so where the boundary binds the mover it can have a higher one than the crystal and still carry more. An activation energy adds the cost of forming that defect from the lowest state of Ti in the same cell, with the host's atoms taken from or given to the perfect crystal.", "known_errors": "In random cases without a gap, a second search, twice as hard and on another potential, changed the easiest direction's value by 0.03 eV on average (2% of the mean value), and by over 0.1 eV in 4 of 32, and the other direction's by 0.02 eV on average (1% of the mean value), and by over 0.1 eV in 3 of 32. In tests, mostly of metals' grain boundaries, a new search in a cell of about twice the area changed the easiest direction's value by 0.15 eV on average (8% of the mean value), and by over 0.1 eV in 7 of 12, and the other direction's by 0.13 eV on average (6% of the mean value), and by over 0.1 eV in 3 of 11. One ordered boundary or interface at 0 K isn't a real one, which is more disordered and has many routes.", "lab_check": "This sort missed its lab check, of activation energies in metals. Differences between guests in one metal were off by 0.41 eV, or 148% of their measured size. Differences between metals' self-diffusion were off by 0.50 eV, or 54% of their measured size. Most guests' measurements are of the triple product, which includes segregation, and were compared with the route's top over the guest in the perfect crystal. The median of three of our higher-energy boundaries stood for a polycrystal. Each was taken in its easiest direction, though a real polycrystal needs the harder ones too.", "clean_boundary": {"method": "r²SCAN", "crystal": "fcc", "sigma": 11, "disorientation_deg": 50.48, "energy_J_m2": 0.515, "excess_volume_A": 0.12, "work_of_separation_J_m2": 4.86, "roomiest_hole_radius_A": 2.05, "roomiest_hole_radius_in_the_bulk_A": 1.9, "repeat_in_coincidence_cells": 1, "found_by": "A search of 3,020 trials on interatomic potentials, ranked by the learned PET-MAD, varied the grains' slide, the boundary's number of atoms and its repeat, at the crystal's composition. r²SCAN relaxed the lowest candidates, and this is the lowest of those that ended soundly, or the simplest that ties with it."}, "in_the_perfect_crystal": [{"defect": "Ti on a site", "searched": {"PET-MAD": {"starts": 5, "forms": 1}, "r²SCAN": {"forms": 1}}, "forms": [{"form": "A", "Ti": {"neighbours_A": {"Rh": [2.67, 2.67, 2.67, 2.67, 2.67, 2.67, 2.67, 2.68, 2.68, 2.68, 2.68, 2.68]}, "next_atom_beyond_those_A": 3.79, "Voronoi_volume_A3": 13.5, "from_the_nearest_Rh_site_A": 0.0, "Bader_charge_e": 1.55}, "over_the_lowest_form_eV": {"r²SCAN": 0.0}}], "lowest_form_over_the_lowest_state_of_Ti_here_eV": {"r²SCAN": 0.0, "PBEsol": 0.0, "RPBE": 0.0}}, {"defect": "Ti in place of Rh, with one Rh vacancy", "searched": {"PET-MAD": {"starts": 20, "forms": 6, "paths": 15}, "r²SCAN": {"forms": 5, "paths": 3, "further_tops_looked_at": 3}}, "forms": [{"form": "A", "Ti": {"neighbours_A": {"Rh": [2.65, 2.65, 2.65, 2.65, 2.68, 2.68, 2.68, 2.69, 2.7, 2.7, 2.7, 2.74]}, "next_atom_beyond_those_A": 3.75, "Voronoi_volume_A3": 13.6, "from_the_nearest_Rh_site_A": 0.05, "Bader_charge_e": 1.56}, "emptiest_Rh_site_before_it_was_emptied": {"neighbours_A": {"Rh": [2.69, 2.69, 2.69, 2.69, 2.69, 2.69, 2.69, 2.69, 2.69, 2.69, 2.69, 2.69]}, "next_atom_beyond_those_A": 3.8, "Voronoi_volume_A3": 13.7}, "nearest_atom_to_that_site_now_A": 2.64, "Ti_to_that_A": 5.32, "over_the_lowest_form_eV": {"r²SCAN": 0.0}}, {"form": "B", "Ti": {"neighbours_A": {"Rh": [2.67, 2.68, 2.68, 2.68, 2.68, 2.68, 2.68, 2.68, 2.68, 2.68, 2.68, 2.68]}, "next_atom_beyond_those_A": 3.79, "Voronoi_volume_A3": 13.6, "from_the_nearest_Rh_site_A": 0.0, "Bader_charge_e": 1.56}, "emptiest_Rh_site_before_it_was_emptied": {"neighbours_A": {"Rh": [2.69, 2.69, 2.69, 2.69, 2.69, 2.69, 2.69, 2.69, 2.69, 2.69, 2.69, 2.69]}, "next_atom_beyond_those_A": 3.8, "Voronoi_volume_A3": 13.7}, "nearest_atom_to_that_site_now_A": 2.63, "Ti_to_that_A": 7.11, "over_the_lowest_form_eV": {"r²SCAN": 0.05}}, {"form": "C", "Ti": {"neighbours_A": {"Rh": [2.61, 2.62, 2.62, 2.62, 2.67, 2.67, 2.72, 2.72, 2.72, 2.72, 2.76]}, "next_atom_beyond_those_A": 3.69, "Voronoi_volume_A3": 14.6, "from_the_nearest_Rh_site_A": 0.1, "Bader_charge_e": 1.55}, "emptiest_Rh_site_before_it_was_emptied": {"neighbours_A": {"Rh": [2.69, 2.69, 2.69, 2.69, 2.69, 2.69, 2.69, 2.69, 2.69, 2.69, 2.69, 2.69]}, "next_atom_beyond_those_A": 3.8, "Voronoi_volume_A3": 13.7}, "nearest_atom_to_that_site_now_A": 2.59, "Ti_to_that_A": 2.59, "over_the_lowest_form_eV": {"r²SCAN": 0.17}}], "lowest_form_over_the_lowest_state_of_Ti_here_eV": {"r²SCAN": 1.72, "PBEsol": 1.97, "RPBE": 1.62}, "main_hops": [{"hop": 1, "between_forms": ["C", "C"], "atoms_that_move_A": [["Ti", 2.49]], "Ti_at_the_top": {"neighbours_A": {"Rh": [2.4, 2.41, 2.41, 2.41]}, "next_atom_beyond_those_A": 2.93, "Voronoi_volume_A3": 16.9, "Bader_charge_e": 1.55}, "top_over_its_two_ends_eV": {"r²SCAN": [1.1, 1.1]}, "top_over_the_lowest_form_eV": {"r²SCAN": 1.27}}, {"hop": 2, "between_forms": ["C", "C"], "atoms_that_move_A": [["Rh", 2.62]], "Rh_at_the_top": {"neighbours_A": {"Ti": [2.34], "Rh": [2.47, 2.49, 2.57, 2.81, 2.82, 3.02, 3.02]}, "next_atom_beyond_those_A": 3.42, "Voronoi_volume_A3": 17.2, "Bader_charge_e": -0.13}, "top_over_its_two_ends_eV": {"r²SCAN": [1.83, 1.83]}, "top_over_the_lowest_form_eV": {"r²SCAN": 2.0}}], "lowest_route_in_any_direction": {"hops_in_a_repeat": 4, "repeat_A": 2.69, "highest_hop": 2, "migration_barrier_eV": {"r²SCAN": 2.0, "PBEsol": 2.11, "RPBE": 1.84}}}, {"defect": "Ti as an interstitial, or on a site beside an interstitial Rh atom", "not_calculated": "The learned potential put this defect's forms, and any routes that it found, over 1 eV above another's."}], "at_the_boundary": [{"defect": "Ti on a site", "searched": {"PET-MAD": {"starts": 20, "forms": 4}, "r²SCAN": {"forms": 4}}, "forms": [{"form": "A", "Ti": {"height_A": 1.22, "neighbours_A": {"Rh": [2.46, 2.65, 2.65, 2.65, 2.67, 2.67, 2.68, 2.68, 2.72, 2.72, 2.74]}, "next_atom_beyond_those_A": 3.66, "Voronoi_volume_A3": 13.9, "from_the_nearest_Rh_site_A": 0.05, "Bader_charge_e": 1.54}, "over_the_lowest_form_eV": {"r²SCAN": 0.0}}, {"form": "B", "Ti": {"height_A": 3.49, "neighbours_A": {"Rh": [2.64, 2.64, 2.67, 2.67, 2.68, 2.68, 2.68, 2.68, 2.68, 2.69, 2.69, 2.69]}, "next_atom_beyond_those_A": 3.79, "Voronoi_volume_A3": 13.5, "from_the_nearest_Rh_site_A": 0.02, "Bader_charge_e": 1.55}, "over_the_lowest_form_eV": {"r²SCAN": 0.07}}, {"form": "C", "Ti": {"height_A": 2.3, "neighbours_A": {"Rh": [2.62, 2.62, 2.62, 2.68, 2.68, 2.7, 2.7, 2.7, 2.7, 2.71, 2.72, 2.72]}, "next_atom_beyond_those_A": 3.76, "Voronoi_volume_A3": 13.6, "from_the_nearest_Rh_site_A": 0.03, "Bader_charge_e": 1.55}, "over_the_lowest_form_eV": {"r²SCAN": 0.08}}], "lowest_form_over_the_lowest_state_of_Ti_here_eV": {"r²SCAN": 0.0, "PBEsol": 0.0, "RPBE": 0.0}}, {"defect": "Ti in place of Rh, with one Rh vacancy", "searched": {"PET-MAD": {"starts": 103, "forms": 73, "paths": 210}, "r²SCAN": {"forms": 15, "paths": 13, "further_tops_looked_at": 4}}, "forms": [{"form": "A", "Ti": {"height_A": 0.9, "neighbours_A": {"Rh": [2.6, 2.61, 2.61, 2.69, 2.69, 2.76, 2.76, 2.79, 2.91, 2.91]}, "next_atom_beyond_those_A": 3.42, "Voronoi_volume_A3": 16.8, "from_the_nearest_Rh_site_A": 0.37, "Bader_charge_e": 1.57}, "emptiest_Rh_site_before_it_was_emptied": {"height_A": 1.27, "neighbours_A": {"Rh": [2.53, 2.65, 2.65, 2.65, 2.65, 2.66, 2.69, 2.69, 2.74, 2.74, 2.74]}, "next_atom_beyond_those_A": 3.69, "Voronoi_volume_A3": 14.1}, "nearest_atom_to_that_site_now_A": 2.16, "Ti_to_that_A": 2.16, "over_the_lowest_form_eV": {"r²SCAN": 0.0}}, {"form": "B", "Ti": {"height_A": 1.22, "neighbours_A": {"Rh": [2.45, 2.63, 2.64, 2.65, 2.68, 2.68, 2.7, 2.7, 2.73, 2.75, 2.75]}, "next_atom_beyond_those_A": 3.61, "Voronoi_volume_A3": 14.0, "from_the_nearest_Rh_site_A": 0.07, "Bader_charge_e": 1.55}, "emptiest_Rh_site_before_it_was_emptied": {"height_A": 1.27, "neighbours_A": {"Rh": [2.53, 2.65, 2.65, 2.65, 2.65, 2.66, 2.69, 2.69, 2.74, 2.74, 2.74]}, "next_atom_beyond_those_A": 3.69, "Voronoi_volume_A3": 14.1}, "nearest_atom_to_that_site_now_A": 2.4, "Ti_to_that_A": 5.32, "over_the_lowest_form_eV": {"r²SCAN": 0.03}}, {"form": "C", "Ti": {"height_A": 1.2, "neighbours_A": {"Rh": [2.44, 2.65, 2.65, 2.66, 2.67, 2.68, 2.68, 2.7, 2.72, 2.73, 2.74]}, "next_atom_beyond_those_A": 3.65, "Voronoi_volume_A3": 14.0, "from_the_nearest_Rh_site_A": 0.07, "Bader_charge_e": 1.55}, "emptiest_Rh_site_before_it_was_emptied": {"height_A": 1.27, "neighbours_A": {"Rh": [2.53, 2.65, 2.65, 2.65, 2.65, 2.66, 2.69, 2.69, 2.74, 2.74, 2.74]}, "next_atom_beyond_those_A": 3.69, "Voronoi_volume_A3": 14.1}, "nearest_atom_to_that_site_now_A": 2.41, "Ti_to_that_A": 5.27, "over_the_lowest_form_eV": {"r²SCAN": 0.07}}, {"form": "D", "Ti": {"height_A": 1.24, "neighbours_A": {"Rh": [2.46, 2.58, 2.58, 2.62, 2.67, 2.7, 2.7, 2.73, 2.78, 2.79]}, "next_atom_beyond_those_A": 3.48, "Voronoi_volume_A3": 15.1, "from_the_nearest_Rh_site_A": 0.12, "Bader_charge_e": 1.54}, "emptiest_Rh_site_before_it_was_emptied": {"height_A": 1.27, "neighbours_A": {"Rh": [2.53, 2.65, 2.65, 2.65, 2.65, 2.66, 2.69, 2.69, 2.74, 2.74, 2.74]}, "next_atom_beyond_those_A": 3.69, "Voronoi_volume_A3": 14.1}, "nearest_atom_to_that_site_now_A": 2.39, "Ti_to_that_A": 2.57, "over_the_lowest_form_eV": {"r²SCAN": 0.11}}, {"form": "E", "Ti": {"height_A": 1.21, "neighbours_A": {"Rh": [2.45, 2.63, 2.64, 2.66, 2.66, 2.66, 2.67, 2.68, 2.71, 2.72, 2.74]}, "next_atom_beyond_those_A": 3.64, "Voronoi_volume_A3": 13.8, "from_the_nearest_Rh_site_A": 0.05, "Bader_charge_e": 1.54}, "emptiest_Rh_site_before_it_was_emptied": {"height_A": 1.27, "neighbours_A": {"Rh": [2.53, 2.65, 2.65, 2.65, 2.65, 2.66, 2.69, 2.69, 2.74, 2.74, 2.74]}, "next_atom_beyond_those_A": 3.69, "Voronoi_volume_A3": 14.1}, "nearest_atom_to_that_site_now_A": 2.39, "Ti_to_that_A": 3.66, "over_the_lowest_form_eV": {"r²SCAN": 0.13}}, {"form": "F", "Ti": {"height_A": 0.02, "neighbours_A": {"Rh": [2.63, 2.64, 2.67, 2.67, 2.69, 2.7, 2.71, 2.72, 2.73, 2.75, 2.79]}, "next_atom_beyond_those_A": 3.78, "Voronoi_volume_A3": 14.9, "from_the_nearest_Rh_site_A": 0.06, "Bader_charge_e": 1.55}, "emptiest_Rh_site_before_it_was_emptied": {"height_A": 1.27, "neighbours_A": {"Rh": [2.53, 2.65, 2.65, 2.65, 2.65, 2.66, 2.69, 2.69, 2.74, 2.74, 2.74]}, "next_atom_beyond_those_A": 3.69, "Voronoi_volume_A3": 14.1}, "nearest_atom_to_that_site_now_A": 2.38, "Ti_to_that_A": 2.73, "over_the_lowest_form_eV": {"r²SCAN": 0.32}}, {"form": "G", "Ti": {"height_A": 2.24, "neighbours_A": {"Rh": [2.59, 2.6, 2.61, 2.63, 2.67, 2.69, 2.7, 2.72, 2.74, 2.75, 2.77]}, "next_atom_beyond_those_A": 3.68, "Voronoi_volume_A3": 14.8, "from_the_nearest_Rh_site_A": 0.09, "Bader_charge_e": 1.54}, "emptiest_Rh_site_before_it_was_emptied": {"height_A": 0.0, "neighbours_A": {"Rh": [2.69, 2.69, 2.72, 2.72, 2.72, 2.72, 2.74, 2.74, 2.74, 2.74, 2.74, 2.74]}, "next_atom_beyond_those_A": 3.84, "Voronoi_volume_A3": 14.5}, "nearest_atom_to_that_site_now_A": 2.63, "Ti_to_that_A": 2.63, "over_the_lowest_form_eV": {"r²SCAN": 0.53}}, {"form": "H", "Ti": {"height_A": 0.08, "neighbours_A": {"Rh": [2.59, 2.63, 2.64, 2.68, 2.72, 2.72, 2.73, 2.75, 2.78, 2.81, 2.86]}, "next_atom_beyond_those_A": 3.63, "Voronoi_volume_A3": 15.4, "from_the_nearest_Rh_site_A": 0.13, "Bader_charge_e": 1.55}, "emptiest_Rh_site_before_it_was_emptied": {"height_A": 2.33, "neighbours_A": {"Rh": [2.65, 2.65, 2.66, 2.69, 2.69, 2.7, 2.7, 2.7, 2.71, 2.71, 2.72, 2.72]}, "next_atom_beyond_those_A": 3.78, "Voronoi_volume_A3": 13.8}, "nearest_atom_to_that_site_now_A": 2.54, "Ti_to_that_A": 2.61, "over_the_lowest_form_eV": {"r²SCAN": 0.53}}], "lowest_form_over_the_lowest_state_of_Ti_here_eV": {"r²SCAN": 1.44, "PBEsol": 1.59, "RPBE": 1.33}, "main_hops": [{"hop": 1, "between_forms": ["D", "D"], "atoms_that_move_A": [["Ti", 2.45]], "Ti_at_the_top": {"height_A": 1.04, "neighbours_A": {"Rh": [2.42, 2.47, 2.51, 2.55, 2.55, 2.84, 2.84, 3.04, 3.04]}, "next_atom_beyond_those_A": 3.53, "Voronoi_volume_A3": 16.5, "Bader_charge_e": 1.56}, "top_over_its_two_ends_eV": {"r²SCAN": [0.49, 0.49]}, "top_over_the_lowest_form_eV": {"r²SCAN": 0.6}}, {"hop": 2, "between_forms": ["E", "D"], "atoms_that_move_A": [["Rh", 2.24]], "Rh_at_the_top": {"height_A": 0.04, "neighbours_A": {"Rh": [2.46, 2.57, 2.57, 2.84, 2.9, 2.9], "Ti": [2.9]}, "next_atom_beyond_those_A": 3.24, "Voronoi_volume_A3": 17.9, "Bader_charge_e": 0.0}, "top_over_its_two_ends_eV": {"r²SCAN": [0.7, 0.72]}, "top_over_the_lowest_form_eV": {"r²SCAN": 0.83}}, {"hop": 3, "between_forms": ["A", "E"], "atoms_that_move_A": [["Rh", 2.59]], "Rh_at_the_top": {"height_A": 1.01, "neighbours_A": {"Ti": [2.42], "Rh": [2.48, 2.55, 2.6, 2.68, 2.68, 2.91, 2.97]}, "next_atom_beyond_those_A": 3.24, "Voronoi_volume_A3": 16.6, "Bader_charge_e": -0.14}, "top_over_its_two_ends_eV": {"r²SCAN": [0.88, 0.75]}, "top_over_the_lowest_form_eV": {"r²SCAN": 0.88}}, {"hop": 4, "between_forms": ["H", "G"], "atoms_that_move_A": [["Ti", 2.52]], "Ti_at_the_top": {"height_A": 1.13, "neighbours_A": {"Rh": [2.38, 2.38, 2.45, 2.47]}, "next_atom_beyond_those_A": 2.82, "Voronoi_volume_A3": 17.5, "Bader_charge_e": 1.54}, "top_over_its_two_ends_eV": {"r²SCAN": [1.05, 1.06]}, "top_over_the_lowest_form_eV": {"r²SCAN": 1.58}}, {"hop": 5, "between_forms": ["one that isn't listed", "D"], "atoms_that_move_A": [["Rh", 2.55]], "Rh_at_the_top": {"height_A": 1.62, "neighbours_A": {"Ti": [2.31], "Rh": [2.49, 2.52, 2.59, 2.77, 2.88]}, "next_atom_beyond_those_A": 3.11, "Voronoi_volume_A3": 17.2, "Bader_charge_e": -0.16}, "top_over_the_lowest_form_eV": {"r²SCAN": 1.77}}, {"hop": 6, "between_forms": ["B", "one that isn't listed"], "atoms_that_move_A": [["Rh", 2.54]], "Rh_at_the_top": {"height_A": 1.61, "neighbours_A": {"Rh": [2.43, 2.44, 2.49, 2.55, 2.75, 2.85]}, "next_atom_beyond_those_A": 3.08, "Voronoi_volume_A3": 17.2, "Bader_charge_e": 0.06}, "top_over_the_lowest_form_eV": {"r²SCAN": 1.78}}, {"hop": 7, "between_forms": ["one that isn't listed", "one that isn't listed"], "atoms_that_move_A": [["Rh", 2.7]], "Rh_at_the_top": {"height_A": 0.68, "neighbours_A": {"Rh": [2.35, 2.48, 2.48]}, "next_atom_beyond_those_A": 2.86, "Voronoi_volume_A3": 18.2, "Bader_charge_e": 0.09}, "top_over_the_lowest_form_eV": {"r²SCAN": 1.79}}, {"hop": 8, "between_forms": ["F", "H"], "atoms_that_move_A": [["Rh", 2.57]], "Rh_at_the_top": {"height_A": 1.63, "neighbours_A": {"Ti": [2.36], "Rh": [2.5, 2.52, 2.63, 2.8, 2.83, 2.92, 3.0]}, "next_atom_beyond_those_A": 3.06, "Voronoi_volume_A3": 16.8, "Bader_charge_e": -0.17}, "top_over_its_two_ends_eV": {"r²SCAN": [1.49, 1.28]}, "top_over_the_lowest_form_eV": {"r²SCAN": 1.81}}], "lowest_route_along_[1-10]": {"hops_in_a_repeat": 5, "repeat_A": {"[1-10]": 2.69, "[33-2]": 0.0}, "highest_hop": 3, "migration_barrier_eV": {"r²SCAN": 0.88, "PBEsol": 0.97, "RPBE": 0.81}}, "lowest_route_along_[33-2]": {"hops_in_a_repeat": 14, "repeat_A": {"[1-10]": 1.34, "[33-2]": 4.46}, "highest_hop": 8, "migration_barrier_eV": {"r²SCAN": 1.81, "PBEsol": 1.96, "RPBE": 1.65}}}, {"defect": "Ti as an interstitial, or on a site beside an interstitial Rh atom", "not_calculated": "The learned potential put this defect's forms, and any routes that it found, over 1 eV above another's."}], "result": {"in the perfect crystal": {"carried_in_r²SCAN_by": "Ti in place of Rh, with one Rh vacancy", "activation_energy_eV": {"r²SCAN": 3.72, "PBEsol": 4.07, "RPBE": 3.46}}, "along [1-10]": {"carried_in_r²SCAN_by": "Ti in place of Rh, with one Rh vacancy", "activation_energy_eV": {"r²SCAN": 2.32, "PBEsol": 2.56, "RPBE": 2.14}}, "along [33-2]": {"carried_in_r²SCAN_by": "Ti in place of Rh, with one Rh vacancy", "activation_energy_eV": {"r²SCAN": 3.25, "PBEsol": 3.56, "RPBE": 2.98}}, "segregation_energy_eV_negative_if_bound": {"r²SCAN": -0.05, "PBEsol": -0.06, "RPBE": -0.04}, "easiest_top_over_the_lowest_state_in_the_perfect_crystal_eV": {"r²SCAN": 2.27, "PBEsol": 2.5, "RPBE": 2.1}, "easiest_direction_less_the_perfect_crystal_eV": {"r²SCAN": -1.41, "PBEsol": -1.51, "RPBE": -1.32}, "agreement": "The methods agree on the sign. In r²SCAN, PBEsol and RPBE the activation energy is lower along the boundary. They span 0.19 eV, or 13% of the largest.", "with_the_segregation_energy_counted": {"about": "That difference plus the segregation energy is the change in the activation energy of the flux of Ti, while it's dilute and in equilibrium with the perfect crystal. A strongly bound one soon fills its sites, and then gains less.", "easiest_direction_less_the_perfect_crystal_eV": {"r²SCAN": -1.45, "PBEsol": -1.57, "RPBE": -1.36}, "agreement": "The methods agree on the sign. In r²SCAN, PBEsol and RPBE that flux has a lower activation energy along the boundary. They span 0.21 eV, or 13% of the largest."}, "log10_rates": {"about": "The common logarithm of (kT/h) exp(−E/kT), per second, with that activation energy as E. The prefactor is assumed, and entropies and correlation are left out, so it may be off by a few powers of ten.", "at_100_C": {"easiest direction": {"r²SCAN": -18.4, "PBEsol": -21.7, "RPBE": -16.0, "spread": 5.7}, "perfect crystal": {"r²SCAN": -37.4, "PBEsol": -42.1, "RPBE": -33.8, "spread": 8.3}}, "at_400_C": {"easiest direction": {"r²SCAN": -4.2, "PBEsol": -6.0, "RPBE": -2.9, "spread": 3.1}, "perfect crystal": {"r²SCAN": -14.7, "PBEsol": -17.3, "RPBE": -12.8, "spread": 4.5}}}}, "structures": {"of": "Ti in place of Rh, with one Rh vacancy, at the boundary, relaxed in r²SCAN", "cell_A": [[9.4061, 4.4566, 0.0], [0.0, 8.9132, 0.0], [0.0, 0.0, 27.7499]], "boundary_at_z_A": 13.87, "symbols": "Rh Rh Rh Rh Rh Rh Rh Rh Rh Rh Rh Rh Rh Rh Rh Rh Rh Rh Rh Rh Rh Rh Rh Rh Rh Rh Rh Rh Rh Rh Rh Rh Rh Rh Rh Rh Rh Rh Rh Rh Rh Rh Rh Rh Rh Rh Rh Rh Rh Rh Rh Rh Rh Rh Rh Rh Rh Rh Rh Rh Rh Rh Rh Rh Rh Rh Rh Rh Rh Rh Rh Rh Rh Rh Rh Rh Rh Rh Rh Rh Rh Rh Rh Rh Rh Rh Rh Rh Rh Rh Rh Rh Rh Rh Rh Rh Rh Rh Rh Rh Rh Rh Rh Rh Rh Rh Rh Rh Rh Rh Rh Rh Rh Rh Rh Rh Rh Rh Rh Rh Rh Rh Rh Rh Rh Rh Rh Rh Rh Rh Rh Rh Rh Rh Rh Rh Rh Rh Rh Rh Rh Rh Rh Rh Rh Rh Rh Rh Rh Rh Rh Rh Rh Rh Rh Rh Rh Rh Rh Rh Rh Rh Rh Rh Rh Rh Ti", "lowest_form_A": [[1.34, 3.24, 0.0], [2.69, 1.21, 1.27], [2.69, 1.21, 26.48], [2.69, 7.7, 0.0], [4.03, 5.67, 1.27], [4.03, 5.67, 26.48], [4.03, 12.15, 0.0], [5.38, 10.12, 1.27], [5.38, 10.12, 26.48], [5.38, 7.7, 0.0], [6.72, 5.67, 1.27], [6.72, 5.67, 26.48], [6.72, 12.15, 0.0], [8.06, 10.12, 1.27], [8.06, 10.12, 26.48], [8.06, 7.7, 0.0], [9.41, 5.67, 1.27], [9.41, 5.67, 26.48], [9.41, 12.15, 0.0], [10.75, 10.12, 1.27], [10.75, 10.12, 26.48], [2.69, 3.65, 2.33], [1.34, 1.63, 3.51], [1.34, 4.05, 4.65], [2.68, 2.03, 5.8], [1.34, 0.01, 6.95], [1.34, 2.44, 8.11], [2.68, 0.42, 9.25], [2.66, 2.84, 10.42], [1.34, 0.85, 11.6], [2.71, 1.24, 13.88], [1.34, 0.85, 16.16], [2.66, 2.84, 17.35], [2.68, 0.42, 18.51], [1.34, 2.44, 19.65], [1.34, 0.0, 20.8], [2.68, 2.03, 21.95], [1.34, 4.05, 23.1], [1.34, 1.63, 24.24], [2.69, 3.65, 25.42], [4.03, 8.11, 2.33], [2.69, 6.08, 3.51], [2.69, 8.51, 4.65], [4.03, 6.48, 5.8], [2.68, 4.46, 6.95], [2.69, 6.89, 8.09], [4.02, 4.86, 9.25], [4.03, 7.3, 10.37], [2.67, 5.25, 11.57], [2.69, 7.71, 12.61], [4.01, 5.66, 13.88], [2.69, 7.71, 15.14], [2.66, 5.24, 16.18], [4.02, 7.28, 17.37], [4.03, 4.86, 18.51], [2.69, 6.89, 19.66], [2.68, 4.46, 20.8], [4.03, 6.48, 21.95], [2.69, 8.51, 23.1], [2.69, 6.08, 24.24], [4.03, 8.1, 25.42], [5.37, 12.56, 2.33], [4.03, 10.54, 3.51], [4.03, 12.96, 4.65], [5.37, 10.94, 5.8], [4.03, 8.92, 6.94], [4.03, 11.35, 8.09], [5.37, 9.32, 9.24], [5.36, 11.75, 10.38], [4.02, 9.73, 11.56], [4.01, 12.15, 12.62], [5.38, 10.14, 13.88], [3.98, 12.16, 15.14], [4.01, 9.74, 16.19], [5.36, 11.75, 17.37], [5.37, 9.31, 18.5], [4.03, 11.35, 19.65], [4.03, 8.91, 20.8], [5.36, 10.94, 21.94], [4.03, 12.97, 23.1], [4.03, 10.54, 24.24], [5.37, 12.56, 25.42], [6.72, 8.11, 2.33], [5.38, 6.08, 3.51], [5.37, 8.51, 4.65], [6.72, 6.48, 5.8], [5.37, 4.46, 6.95], [5.38, 6.89, 8.09], [6.72, 4.86, 9.24], [6.73, 7.29, 10.38], [5.37, 5.27, 11.56], [5.35, 7.71, 12.61], [6.71, 5.68, 13.88], [5.38, 7.71, 15.14], [5.37, 5.27, 16.19], [6.73, 7.29, 17.37], [6.72, 4.85, 18.5], [5.38, 6.89, 19.66], [5.38, 4.46, 20.8], [6.72, 6.48, 21.94], [5.37, 8.51, 23.1], [5.38, 6.08, 24.24], [6.72, 8.11, 25.42], [8.06, 12.56, 2.33], [6.71, 10.54, 3.51], [6.72, 12.96, 4.65], [8.06, 10.94, 5.8], [6.72, 8.91, 6.95], [6.72, 11.34, 8.09], [8.07, 9.32, 9.25], [8.06, 11.76, 10.37], [6.72, 9.72, 11.56], [6.74, 12.16, 12.61], [8.07, 10.11, 13.88], [6.71, 12.17, 15.14], [6.72, 9.73, 16.19], [8.07, 11.74, 17.37], [8.06, 9.32, 18.51], [6.72, 11.34, 19.66], [6.72, 8.91, 20.8], [8.06, 10.94, 21.95], [6.72, 12.97, 23.09], [6.72, 10.54, 24.24], [8.06, 12.56, 25.42], [9.4, 8.11, 2.33], [8.06, 6.09, 3.51], [8.06, 8.51, 4.65], [9.41, 6.48, 5.8], [8.06, 4.46, 6.94], [8.06, 6.89, 8.09], [9.41, 4.88, 9.25], [9.43, 7.3, 10.42], [8.07, 5.28, 11.56], [8.08, 7.69, 12.62], [9.38, 5.7, 13.88], [8.1, 7.71, 15.14], [8.08, 5.29, 16.19], [9.43, 7.3, 17.35], [9.41, 4.87, 18.51], [8.07, 6.89, 19.65], [8.06, 4.46, 20.8], [9.4, 6.48, 21.95], [8.06, 8.51, 23.1], [8.06, 6.08, 24.24], [9.4, 8.11, 25.42], [10.75, 12.56, 2.33], [9.4, 10.54, 3.51], [9.4, 12.96, 4.65], [10.75, 10.94, 5.8], [9.4, 8.91, 6.95], [9.4, 11.35, 8.09], [10.75, 9.32, 9.26], [10.75, 11.74, 10.38], [9.42, 9.7, 11.57], [9.4, 12.16, 12.61], [10.75, 10.17, 13.87], [9.4, 12.17, 15.14], [9.43, 9.7, 16.18], [10.75, 11.76, 17.36], [10.75, 9.33, 18.49], [9.4, 11.35, 19.66], [9.41, 8.91, 20.8], [10.75, 10.94, 21.95], [9.4, 12.96, 23.1], [9.4, 10.54, 24.24], [10.75, 12.56, 25.42], [1.34, 3.28, 12.98]], "top_of_the_easiest_route_A": [[1.34, 3.24, 0.0], [2.69, 1.21, 1.27], [2.69, 1.21, 26.48], [2.69, 7.7, 0.0], [4.03, 5.67, 1.27], [4.03, 5.67, 26.48], [4.03, 12.15, 0.0], [5.38, 10.12, 1.27], [5.38, 10.12, 26.48], [5.38, 7.7, 0.0], [6.72, 5.67, 1.27], [6.72, 5.67, 26.48], [6.72, 12.15, 0.0], [8.06, 10.12, 1.27], [8.06, 10.12, 26.48], [8.06, 7.7, 0.0], [9.41, 5.67, 1.27], [9.41, 5.67, 26.48], [9.41, 12.15, 0.0], [10.75, 10.12, 1.27], [10.75, 10.12, 26.48], [2.68, 3.65, 2.33], [1.34, 1.62, 3.51], [1.34, 4.04, 4.65], [2.67, 2.01, 5.8], [1.33, -0.02, 6.95], [1.34, 2.41, 8.12], [2.67, 0.38, 9.24], [2.66, 2.81, 10.43], [1.33, 0.78, 11.56], [2.73, 1.09, 13.81], [1.38, 0.93, 16.13], [2.71, 2.88, 17.41], [2.7, 0.46, 18.51], [1.35, 2.46, 19.66], [1.35, 0.02, 20.81], [2.7, 2.04, 21.96], [1.35, 4.07, 23.1], [1.35, 1.64, 24.24], [2.69, 3.65, 25.42], [4.03, 8.1, 2.33], [2.68, 6.08, 3.51], [2.68, 8.49, 4.65], [4.02, 6.46, 5.8], [2.68, 4.44, 6.95], [2.67, 6.86, 8.09], [4.01, 4.83, 9.26], [4.01, 7.27, 10.37], [2.66, 5.2, 11.58], [2.66, 7.64, 12.61], [4.01, 5.62, 13.91], [2.71, 7.74, 15.15], [2.71, 5.37, 16.3], [4.06, 7.36, 17.39], [4.06, 4.9, 18.51], [2.7, 6.92, 19.66], [2.7, 4.48, 20.81], [4.04, 6.5, 21.95], [2.69, 8.52, 23.1], [2.69, 6.09, 24.24], [4.03, 8.11, 25.42], [5.37, 12.56, 2.33], [4.03, 10.53, 3.51], [4.02, 12.95, 4.65], [5.36, 10.92, 5.8], [4.02, 8.9, 6.94], [4.03, 11.32, 8.09], [5.36, 9.29, 9.25], [5.34, 11.72, 10.4], [4.01, 9.7, 11.56], [3.97, 12.11, 12.77], [5.39, 10.13, 13.88], [2.33, 12.29, 14.88], [4.03, 9.82, 16.16], [5.36, 11.78, 17.35], [5.39, 9.36, 18.51], [4.04, 11.38, 19.66], [4.04, 8.94, 20.81], [5.38, 10.96, 21.95], [4.04, 12.98, 23.1], [4.04, 10.55, 24.24], [5.38, 12.57, 25.42], [6.72, 8.1, 2.33], [5.37, 6.08, 3.51], [5.37, 8.49, 4.65], [6.71, 6.46, 5.8], [5.36, 4.44, 6.95], [5.36, 6.86, 8.09], [6.69, 4.83, 9.25], [6.7, 7.26, 10.38], [5.34, 5.23, 11.58], [5.33, 7.66, 12.62], [6.69, 5.65, 13.89], [5.39, 7.73, 15.14], [5.37, 5.27, 16.2], [6.73, 7.31, 17.37], [6.74, 4.88, 18.51], [5.39, 6.92, 19.66], [5.39, 4.48, 20.81], [6.73, 6.5, 21.94], [5.38, 8.52, 23.1], [5.38, 6.09, 24.24], [6.72, 8.11, 25.42], [8.06, 12.56, 2.33], [6.71, 10.53, 3.51], [6.71, 12.95, 4.65], [8.05, 10.92, 5.8], [6.71, 8.89, 6.94], [6.7, 11.32, 8.1], [8.05, 9.29, 9.25], [8.03, 11.74, 10.37], [6.7, 9.7, 11.56], [6.71, 12.13, 12.63], [8.07, 10.1, 13.89], [6.7, 12.18, 15.15], [6.71, 9.76, 16.2], [8.08, 11.76, 17.37], [8.07, 9.33, 18.5], [6.73, 11.37, 19.66], [6.72, 8.94, 20.81], [8.06, 10.96, 21.94], [6.73, 12.98, 23.1], [6.72, 10.55, 24.24], [8.06, 12.57, 25.42], [9.4, 8.1, 2.33], [8.06, 6.08, 3.51], [8.06, 8.49, 4.65], [9.4, 6.47, 5.8], [8.05, 4.44, 6.94], [8.04, 6.86, 8.08], [9.39, 4.84, 9.24], [9.4, 7.26, 10.39], [8.05, 5.25, 11.55], [8.04, 7.66, 12.62], [9.36, 5.66, 13.85], [8.1, 7.72, 15.15], [8.09, 5.3, 16.19], [9.44, 7.32, 17.35], [9.43, 4.89, 18.5], [8.08, 6.92, 19.65], [8.08, 4.48, 20.8], [9.42, 6.5, 21.95], [8.07, 8.52, 23.1], [8.06, 6.1, 24.24], [9.41, 8.11, 25.42], [10.74, 12.56, 2.33], [9.4, 10.53, 3.51], [9.4, 12.95, 4.65], [10.74, 10.92, 5.8], [9.39, 8.89, 6.95], [9.39, 11.32, 8.09], [10.73, 9.29, 9.26], [10.73, 11.69, 10.37], [9.4, 9.68, 11.57], [9.38, 12.12, 12.61], [10.75, 10.12, 13.9], [9.42, 12.18, 15.14], [9.44, 9.71, 16.19], [10.76, 11.8, 17.37], [10.75, 9.36, 18.52], [9.41, 11.37, 19.66], [9.41, 8.94, 20.81], [10.76, 10.96, 21.95], [9.41, 12.98, 23.1], [9.41, 10.55, 24.24], [10.75, 12.57, 25.42], [1.25, 3.18, 12.72]]}, "run_times": ["search for forms and paths on the learned potential PET-MAD, 14 runs (107 to 168 atoms): 3 to 2,741 s each on 8 vCPUs (AMD EPYC, Intel Xeon).", "search for forms and paths on the learned potential PET-MAD, 2 runs (167 to 169 atoms): 1,323 to 12,584 s each on 16 vCPUs (AMD EPYC).", "r²SCAN relaxations of forms, paths and saddles in the DFT code, 34 runs (167 to 168 atoms): 125 to 2,572 s each on 16 vCPUs (AMD EPYC, Intel Xeon).", "r²SCAN single point, with a search for lower electronic states, in the DFT code, 9 runs (107 to 168 atoms): 35 to 82 s each on one H100.", "PBEsol stresses of the perfect crystal, for its lattice, in the DFT code (1 atoms): 6 s on 16 vCPUs (AMD EPYC).", "PBEsol single point, with a search for lower electronic states, in the DFT code, 8 runs (167 to 168 atoms): 30 to 50 s each on one H100.", "RPBE stresses of the perfect crystal, for its lattice, in the DFT code (1 atoms): 5 s on 16 vCPUs (AMD EPYC).", "RPBE single point, with a search for lower electronic states, in the DFT code, 7 runs (167 to 168 atoms): 33 to 64 s each on one H100.", "r²SCAN single point, with a search for lower electronic states, in the DFT code, 16 runs (167 atoms): 1,334 to 4,011 s each on 16 vCPUs (AMD EPYC, AMD EPYC 9755, Intel Xeon, Intel Xeon 6975P-C, Intel Xeon Platinum 8488C).", "r²SCAN single point, with a search for lower electronic states, in the DFT code, 2 runs (108 to 168 atoms): 39 to 84 s each on one H200.", "RPBE single point, with a search for lower electronic states, in the DFT code (168 atoms): 39 s on one H200.", "r²SCAN relaxations of forms, paths and saddles in the DFT code, 8 runs (107 to 108 atoms): 239 to 1,848 s each on 8 vCPUs (AMD EPYC, Intel Xeon).", "PBEsol single point, with a search for lower electronic states, in the DFT code, 5 runs (107 to 108 atoms): 139 to 743 s each on 8 vCPUs (AMD EPYC, Intel Xeon).", "RPBE single point, with a search for lower electronic states, in the DFT code, 5 runs (107 to 108 atoms): 259 to 891 s each on 8 vCPUs (AMD EPYC, Intel Xeon)."]}